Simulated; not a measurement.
{"title": "Diffusion of Mo through Ti₂AlC, as an interstitial", "series": ["Guests in Ti₂AlC, between the sites", "Mo in conducting carbides, between the sites"], "method": "Plane-wave PAW DFT in our DFT code, in a neutral periodic cell of the ideal crystal, of fixed size, at 0 K, with no zero-point energy or spin–orbit coupling. The learned potential PET-OMat-S 1.0 proposed starting structures, and gives none of the values. r²SCAN relaxed them with quicker settings: a 2×2×2 k-mesh, a smearing of 0.2 eV, coarser grids, larger cores for a host's late metals, and plane waves that fade out around 390 eV. r²SCAN's energies are single points at those structures, on a 6×6×5 mesh (interpolated from a coarser one) with that cutoff at 450 eV and a search for lower electronic and magnetic states, and are extrapolated from a smearing of 0.1 eV to none. PBEsol, RPBE and optB86b-vdW gave single points on the coarse mesh, with spin only where r²SCAN has moments and with those structures stretched to each one's own lattice, and take r²SCAN's correction for the mesh. HSE06 did likewise at r²SCAN's lattice, for r²SCAN's lowest form and highest saddle alone, though a hybrid on so coarse a mesh is unreliable in a conductor.", "search": "The potential found 22 forms and tried 91 paths between them. r²SCAN then made 29 relaxations, screened the saddles that could matter by single points, and made 18 climbing-image elastic bands, from bent starts. No saddle's vibrations were calculated. The search lets the guest push out a host atom that stays near, but adds no other defect to the ideal crystal. This is diffusion through the perfect lattice, while in a real film grain boundaries are often much faster.", "definitions": "The migration barrier is the highest saddle of the lowest path found on which the guest can travel without end, over the defect's lowest form. The highest saddle over the guest's own element is the solution energy plus the barrier. The guest comes from body-centred cubic Mo. The host's formation energy takes its carbon from diamond. A relaxation volume is by how much the defect would swell the crystal at a fixed shape (which the bulk modulus also assumes), and directions are on the conventional cell's three axes.", "known_errors": "Interstitials' barriers in compounds haven't been checked against measurements. In tests, a final mesh 1.6 times as dense moved 9 barriers by 0.01 eV on average (0.4% of their size, and 0.03 eV at most), and 21 vacancies' formation energies by 0.03 eV on average (1.4% of their size, and 0.13 eV at most). Cells of twice the size moved 14 barriers by 0.09 eV on average (3.0% of their size, and 0.39 eV at most), and 12 vacancies' formation energies by 0.07 eV on average (2.3% of their size, and 0.29 eV at most). VASP in our DFT code's place moved 7 barriers by 0.01 eV on average (0.3% of their size, and 0.02 eV at most), and 4 vacancies' formation energies by 0.01 eV on average (0.3% of their size, and 0.02 eV at most). The search can miss a lower path or form. Of 53 routes that a test searched again, twice as hard and with other potentials, 4 ended with a saddle or a resting form over 0.1 eV lower, and 2 with one that much higher, by up to 23% of the barrier. ", "host": {"name": "Ti₂AlC", "structure": "layered MAX phase", "space_group": "P6_3/mmc (194)", "r²SCAN lattice constants, Å": [3.055, 3.055, 13.717], "r²SCAN bulk modulus, GPa": 147, "supercell": "128 sites, at least 12.22 Å from their images", "formation energy, eV per atom": {"r²SCAN": -0.83, "PBEsol": -0.77, "RPBE": -0.74, "optB86b-vdW": -0.77}, "r²SCAN mean Bader charges, e": {"Ti": 1.45, "Al": -0.82, "C": -2.07}}, "values": {"migration barrier, eV": {"r²SCAN": 0.82, "PBEsol": 0.78, "RPBE": 0.73, "optB86b-vdW": 0.76, "HSE06": 0.82}, "solution energy, eV": {"r²SCAN": 2.23, "PBEsol": 2.28, "RPBE": 2.2, "optB86b-vdW": 2.16}, "highest saddle over the guest's own element, eV": {"r²SCAN": 3.06, "PBEsol": 3.06, "RPBE": 2.93, "optB86b-vdW": 2.92}, "directions": "That barrier is for travel within the (0 0 1) plane or any equivalent. No way in all three dimensions was established.", "agreement": "r²SCAN, PBEsol, RPBE and optB86b-vdW put the migration barrier from 0.73 to 0.82 eV, a spread of 11% of r²SCAN's value."}, "rates": {"about": "Each is log₁₀ of a rate in s⁻¹, as ν exp(−E/kT) with that functional's energy. ν is 2.9 THz, the frequency in a sine-shaped well of the limiting hop's r²SCAN height, length and mass. That leaves out the entropy and the number of equivalent hops, which can add two or more decades, and an error of 0.1 eV is 0.75 decades at 400 °C.", "one interstitial's passages over the highest saddle": {"100 °C": {"r²SCAN": 1.3, "PBEsol": 2.0, "RPBE": 2.6, "optB86b-vdW": 2.2}, "400 °C": {"r²SCAN": 6.3, "PBEsol": 6.6, "RPBE": 7.0, "optB86b-vdW": 6.7}, "800 °C": {"r²SCAN": 8.6, "PBEsol": 8.8, "RPBE": 9.0, "optB86b-vdW": 8.9}}}, "the lowest form, in r²SCAN": {"form": "The guest lies off the sites, 0.97 Å from the nearest. Empty or shared sites: Al (1.0 Å from the guest), Al (3.5 Å from the guest). An atom of Al (2.4 Å from the guest) lies off the sites, 2.4 Å from an atom of Al. An atom of Al (4.2 Å from the guest) lies off the sites, 2.45 Å from an atom of Al.", "guest's nearest atoms' distances, Å": {"Al": [2.43, 2.52, 2.69, 2.82], "Ti": [2.61, 2.61, 2.85, 2.85]}, "guest's moment, μB": 0.0, "relaxation volume, Å³": 11.2, "atoms around the guest (x y z from it, Å)": "Al 1.71 -1.73 0.00; Al -1.45 2.05 0.00; Ti -1.25 -0.03 -2.29; Ti -1.25 -0.03 2.29; Al 1.94 1.86 0.00; Al -2.69 -0.85 0.00; Ti 1.80 -0.03 2.21; Ti 1.80 -0.03 -2.21; Ti 0.29 2.58 -2.26; Ti 0.29 2.58 2.26; Ti 0.28 -2.67 2.25; Ti 0.28 -2.67 -2.25"}, "the highest saddle, in r²SCAN": {"on a hop in which": "the guest moves 1.75 Å, an atom of Al moves 1.63 Å, an atom of Al moves 1.53 Å and an atom of Al moves 1.19 Å", "guest's nearest atoms' distances, Å": {"Al": [2.4, 2.51, 2.54, 3.09], "Ti": [2.65, 2.65, 2.95, 2.96, 3.03, 3.04]}, "guest's moment, μB": 0.0, "relaxation volume, Å³": 13.1, "atoms around the guest (x y z from it, Å)": "Al 0.48 -2.35 0.00; Al 1.30 2.14 0.00; Al -2.24 1.20 0.00; Ti 1.21 -0.65 2.27; Ti 1.21 -0.65 -2.27; Ti -1.83 -0.61 2.23; Ti -1.83 -0.61 -2.23; Ti -0.37 2.01 2.24; Ti -0.37 2.01 -2.25; Al 2.83 -1.23 0.00; C -0.33 0.25 3.45; C -0.33 0.25 -3.45"}, "path": {"about": "Energies here are r²SCAN's with the quicker settings, over form A, which is the lowest with the final ones. These hops can be repeated without end, and each round advances the guest by 2.65 Å along [2 1 0] on average.", "forms": {"A": {"energy, eV": 0.0, "form": "The guest lies off the sites, 0.97 Å from the nearest. Empty or shared sites: Al (1.0 Å from the guest), Al (3.5 Å from the guest). An atom of Al (2.4 Å from the guest) lies off the sites, 2.4 Å from an atom of Al. An atom of Al (4.2 Å from the guest) lies off the sites, 2.45 Å from an atom of Al."}, "B": {"energy, eV": 0.02, "form": "The guest lies off the sites, 0.76 Å from the nearest. Empty or shared sites: Al (0.8 Å from the guest), Al (3.8 Å from the guest). An atom of Al (2.5 Å from the guest) lies off the sites, 2.4 Å from an atom of Al. An atom of Al (4.9 Å from the guest) lies off the sites, 2.4 Å from an atom of Al."}}, "hops": [{"from": "A", "to": "B", "in which": "the guest moves 1.75 Å, an atom of Al moves 1.63 Å, an atom of Al moves 1.53 Å and an atom of Al moves 1.19 Å", "top, eV": 0.81}, {"from": "B", "to": "A", "in which": "the guest moves 1.25 Å", "top, eV": 0.2}]}, "run_times": ["r²SCAN relaxation of the perfect supercell, in our DFT code (128 atoms): 74 s on 16 vCPUs (AMD EPYC).", "r²SCAN single points at the full cutoff, on the fine mesh with a search for lower electronic states, and on the coarse mesh, in our DFT code, 5 runs (128 to 129 atoms): 404 to 1,783 s each on 32 vCPUs (AMD EPYC, AMD EPYC 9755).", "single points in PBEsol, RPBE, optB86b-vdW, in our DFT code, 2 runs (128 to 129 atoms): 131 to 646 s each on 8 vCPUs (AMD EPYC).", "relaxations of a reference crystal or molecule in each functional, in our DFT code, 10 runs (1 to 8 atoms): 5 to 40 s each on 8 vCPUs (AMD EPYC).", "a search for forms and paths with the learned potential PET-OMat-S 1.0, which only proposes structures, 2 runs (129 atoms): 1,827 to 3,568 s each on 8 vCPUs (AMD EPYC).", "a stretch of the search for the lowest path, which is many r²SCAN relaxations and elastic bands, in our DFT code, 7 runs (129 atoms): 5 to 4,250 s each on 16 vCPUs (AMD EPYC, Intel Xeon).", "single points in HSE06, in our DFT code (129 atoms): 2,293 s on 32 vCPUs (AMD EPYC 9755)."]}